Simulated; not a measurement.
{"formula": "Cu15Nb2V3Se20", "space_group": "P-42m", "property": "effective masses", "method": {"name": "r²SCAN without spin–orbit coupling or phonons, as the bare bands' conductivity masses, averaged over each edge's carriers at 300 K", "program": "The DFT code and BoltzTraP2 26.3.1"}, "notes": ["A carrier's mass is the harmonic mean over directions.", "The distance to the next band is the least at one k-point, among the states within 0.1 eV of the edge.", "A density-of-states mass gives the effective density of states at 300 K, and can lie under the conductivity mass where a band isn't parabolic.", "Values are capped at 50 mₑ. A heavier mass is only rough, and the interpolation's noise can make it far too light.", "The calculated cell is nearly 5 copies of a smaller one. That folds the bands, so the next band can be the same one, brought from another wavevector.", "The remaining notes are on the crystal's structure and ground state.", "r²SCAN puts Cu's and Ag's filled d levels too high, so such a compound's gap is typically 0.6 to 1.1 eV too narrow, and can close."], "caution": "Some of these results are doubtful; see the notes after them.", "structure": {"cell": {"a": 5.615, "c": 28.05}, "sites": [["Cu", "1a", 0, 0, 0], ["Cu", "2f", 0.5, 0, 0.5], ["Cu", "2g", 0, 0, 0.2023], ["Cu", "2g", 0, 0, 0.4008], ["Cu", "4m", 0, 0.5, 0.1012], ["Cu", "4m", 0, 0.5, 0.3016], ["Nb", "2g", 0, 0, 0.1013], ["V", "1c", 0, 0, 0.5], ["V", "2g", 0, 0, 0.3016], ["Se", "4n", 0.2416, 0.2416, 0.2535], ["Se", "4n", 0.2419, 0.2419, 0.4519], ["Se", "4n", 0.2419, 0.2419, 0.6503], ["Se", "4n", 0.2508, 0.2508, 0.0505], ["Se", "4n", 0.2513, 0.2513, 0.8482]], "relaxed_in": "r²SCAN", "starting_structure": "a guess, made by putting other elements into another crystal's structure, and relaxing or resizing it with learned potentials"}, "values": {"electron_mass_mₑ": 2.7, "electron_masses_by_direction_mₑ": {"in the ab plane": 1.8, "along c": "over 50"}, "electron_density_of_states_mass_mₑ": 2.4, "effective_density_of_conduction_states_at_300_K_per_cm3": 9.4e+19, "distance_to_the_next_conduction_band_eV": 0.03, "hole_mass_mₑ": 0.91, "hole_masses_by_direction_mₑ": {"in the ab plane": 0.67, "along c": 2.9}, "hole_density_of_states_mass_mₑ": 1.3, "effective_density_of_valence_states_at_300_K_per_cm3": 3.6e+19, "distance_to_the_next_valence_band_eV": 0.0}, "ground_state": {"method": "r²SCAN", "program": "dft", "energy_above_hull_meV_per_atom": 0, "magnetic_order": "none"}, "notes_on_the_results": {"notes": ["Electrons: 1.81 mₑ in the ab plane and 220 along c, with a harmonic mean of 2.70. Their density-of-states mass, with all bands and valleys, is 2.42 mₑ. At the edge's own wavevector, the next band lies 0.05 eV higher. Among the states within 0.1 eV of the edge, that vertical distance falls to about 0.03 eV.", "The gap of these bands, 1.02 eV, is well under HSE06's with spin–orbit coupling, 1.76, so their edges may be other states than the real ones, or have other shapes."], "on_the_method": {"known_error": "These bands' gap is far from HSE06's, which our tests don't cover, and a light band's mass can then be off by a factor of two or more."}}, "run_times": {"this_property": ["r²SCAN single point with band energies, 6 runs (40 atoms, 16 k-points): from 40 s (bands at 15 k-points) to 15 min (bands at 320 k-points) on 16 vCPUs (Intel Xeon), summing to 38 min.", "BoltzTraP2, band interpolation and Boltzmann transport (40 atoms, 20 bands, 217 irreducible k-points): 6 s on 4 vCPUs (Intel Xeon).", "Together these used 10 vCPU-hours."]}}